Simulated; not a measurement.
{"formula": "Ti5FeSb3", "space_group": "P6_3/mcm", "property": "magnetic ground state among collinear orders", "method": {"name": "r²SCAN", "program": "dft", "known_error": "On metals of V to Ni other than oxides and halides in our tests, it told rightly whether a magnet has a net moment or is an antiferromagnet in 82 of 96, made strong magnets' net moments 14% too large on average, and gave moments to 13 of 22 that have no magnetic order. Its competing phases and elements may have used any of our builds. Put on one zero, their energies agreed within 0.13 meV per atom in nine of ten, but about one magnetic run in fifty ended in another state."}, "notes": ["The moments are spins alone, and a site's is that within a sphere whose radius is about 0.4 of its atom's shortest bond.", "A label such as Ti1 counts that element's sites, in the structure's order.", "The values with spin–orbit coupling rest on a further run, with no atom moved and the spins started along c. All the others leave it out.", "The polarisation is averaged over about 0.1 eV.", "Moments that are too large can reverse the polarisation's sign, as they do in iron.", "In our tests r²SCAN made most magnetic metals' net moments too large, a few by over half. A weak moment can be several times too large, and even a large one may not be real."], "caution": "Some of these results are doubtful; see the notes after them.", "values": {"magnetic_order": "ferromagnetic", "kind_of_order_is_decided_in_this_method": true, "net_moment_μB_per_formula_unit": 1.28, "magnetisation_T": 0.094, "site_moments_μB": {"Ti1": 0.09, "Ti2": -0.4, "Fe": 2.51, "Sb": 0.04}, "spin_polarisation_at_fermi_level_percent": 35, "with_spin_orbit": {"sizes_of_spin_moments_μB": {"Ti": {"from": 0.05, "to": 0.4}, "Fe": 2.53}, "net_spin_moment_μB_per_formula_unit": 1.17}, "without_it_on_the_same_k_points": {"sizes_of_spin_moments_μB": {"Ti": {"from": 0.05, "to": 0.4}, "Fe": 2.53}, "net_spin_moment_μB_per_formula_unit": 1.17}, "list_of_orders": [{"order": "parallel spins", "energy_meV_per_magnetic_atom": 0}, {"order": "spins opposed in none of the Fe–Fe pairs at 2.73 Å and 2/3 at 8.17 Å", "energy_meV_per_magnetic_atom": 22}, {"order": "spins opposed in half of the Fe–Fe pairs at 2.73 Å and none at 8.17 Å", "energy_meV_per_magnetic_atom": 25}, {"order": "spins opposed in half of the Fe–Fe pairs at 2.73 Å and 2/3 at 8.17 Å", "energy_meV_per_magnetic_atom": 25}, {"order": "spins opposed in all of the Fe–Fe pairs at 2.73 Å and 2/3 at 8.17 Å", "energy_meV_per_magnetic_atom": 61}]}, "structure": {"cell": {"a": 8.171, "c": 5.467}, "sites": [["Ti", "4d", "1/3", "2/3", 0], ["Ti", "6g", 0.2669, 0, 0.25], ["Fe", "2b", 0, 0, 0], ["Sb", "6g", 0.6176, 0, 0.25]], "relaxed_in": "r²SCAN", "starting_structure": "a guess, made by putting other elements into another crystal's structure, and relaxing or resizing it with learned potentials"}, "ground_state": {"method": "r²SCAN", "program": "dft", "energy_above_hull_meV_per_atom": 0}, "notes_on_the_results": {"notes": ["By their coarse meshes of k-points, the list's energies can be several meV off.", "The opposed moments on Ti are too small to count in the order's name, and over 0.5 μB they would make it ferrimagnetic.", "This is the lowest state found from eight collinear starts. The list's distances and energies, per Fe, are from rougher runs with fewer k-points, on the structure relaxed from parallel spins. With the two compared states relaxed and with the full k-points, the best other state of short period lies 21 meV per Fe higher. An order that turns over less often, as with two layers up and two down, or unevenly, as with one spin in four, lies closer to parallel spins, at +10.5 meV per Fe with the full k-points, but isn't counted as the best other state. The list leaves out further states, from +68 up."]}}